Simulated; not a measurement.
{"formula": "VS2", "space_group": "P6_3/mmc", "property": "altermagnetism and spin splitting", "method": {"name": "r²SCAN+rVV10", "program": "dft", "known_error": "Its classing of a given order agreed with a second analysis for all 137 antiferromagnets in our tests, so it is as sure as the calculated order and structure."}, "notes": ["The remaining notes are on the crystal's structure and ground state.", "r²SCAN+rVV10 can choose the wrong magnetic order, or give one to a crystal that really has none."], "caution": "The crystal's structure or ground state is in some doubt; see the notes after the results.", "structure": {"cell": {"a": 3.177, "c": 12.077}, "sites": [["V", "2b", 0, 0, 0.25], ["S", "4f", "1/3", "2/3", 0.1275]], "relaxed_in": "r²SCAN+rVV10", "starting_structure": "a guess, made by putting other elements into a known structure and scaling its cell"}, "values": {"is_altermagnet": false, "largest_spin_moment_within_a_sphere_μB": 0.91}, "ground_state": {"method": "r²SCAN+rVV10", "program": "dft", "energy_above_hull_meV_per_atom": 14, "magnetic_order": "antiferromagnetic"}, "notes_on_the_results": {"notes": ["In the calculated order, spins are parallel out to 5.50 Å, and opposed in all of the V–V pairs at 6.04 Å and in none at 6.35 Å. The real crystal's pattern can be another.", "It isn't an altermagnet, since an inversion takes one spin's atoms to the other's, which makes the two spins' bands the same at every k-point. None of the orders that were searched is one.", "The remaining notes are on the crystal's structure and ground state.", "Calculated moments can open a gap as narrow as this crystal's in one that is really a metal, as r²SCAN's do in TaSe₂, though a real gap may also be wider."]}}